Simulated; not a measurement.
{"series": "Pairs of B on a site of Mg with a defect on a site of Mg in rock-salt MgO, at the charge +2", "what_changes": "the partner", "about": "These values are gathered from the members' own records, and the series may have further members that aren't given here. A pair of members is compared in the methods that have both. The methods disagree on it if two put it in opposite orders, each by more than any stated margin, and it's otherwise too close to tell if one is within that margin. Signs are counted likewise. A percentage is null where the mean size is within the margin. Agreement between methods doesn't show that they're right.", "quantities": [{"quantity": "the relaxation volume with the Fermi level tied to the conduction band's edge, in Å³", "methods_and_checks": ["Plane-wave PAW DFT, from supercells' stresses, with each method on its own lattice. Against measurements, and as a share of their mean size, HSE06 missed the volumes of 12 dopants in Si, Ge, GaAs and diamond by 20% on average, the pressure shifts of 16 levels in Si, Ge, GaAs and InP by 19%, and the traceless dipoles of 6 defects in Si and diamond by 26%, with every clear sign right. Most of those levels' shifts are largely the band's own. No other host was checked, and so no oxide or nitride."], "members": [{"member": "Al on a site of Mg", "HSE06": 20.6, "DD-r²SCAN": 20.2, "r²SCAN": 19.7}, {"member": "B on a site of Mg", "HSE06": 27.3, "DD-r²SCAN": 26.3, "r²SCAN": 26.0}, {"member": "Ga on a site of Mg", "HSE06": 23.5, "DD-r²SCAN": 22.9, "r²SCAN": 22.5}, {"member": "Sc on a site of Mg", "HSE06": 28.8, "DD-r²SCAN": 28.5, "r²SCAN": 27.8}, {"member": "Ti on a site of Mg", "HSE06": 26.3, "DD-r²SCAN": 26.1, "r²SCAN": 25.4}], "agreement": {"margin": 0.7, "all methods": {"on_each_member's_sign": {"agree": 5, "disagree": 0}, "on_each_pair's_order": {"agree": 9, "disagree": 0, "too_close_to_tell": 1}}, "DD-r²SCAN against HSE06": {"on_each_member's_sign": {"agree": 5, "disagree": 0}, "on_each_pair's_order": {"agree": 9, "disagree": 0, "too_close_to_tell": 1}, "mean_difference": -0.5, "mean_absolute_difference_as_percent_of_the_mean_size": 2.0, "mean_absolute_difference_in_changes_between_members_as_percent_of_their_mean_size": 9.4}, "r²SCAN against HSE06": {"on_each_member's_sign": {"agree": 5, "disagree": 0}, "on_each_pair's_order": {"agree": 9, "disagree": 0, "too_close_to_tell": 1}, "mean_difference": -1.02, "mean_absolute_difference_as_percent_of_the_mean_size": 4.0, "mean_absolute_difference_in_changes_between_members_as_percent_of_their_mean_size": 4.5}}}]}